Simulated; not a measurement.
{"material": "P4/nbm BaAl₂Te₄(100) on Fm-3m SrSe(100)", "family": "junctions of semiconductors and insulators", "design": {"substrate": "SrSe", "film": "BaAl2Te4", "fit": 1}, "method": "One abrupt interface between two stoichiometric slabs in vacuum, at 0 K, with the film strained to the substrate. Indices are on the axes of each space group's standard setting. Each crystal was relaxed beforehand in r²SCAN+rVV10 in VASP. The learned potential PET-MAD ranked its faces and endings, and with D3 chose the arrangement, and but for magnetic metals and some other magnets set the film's thinning and inner displacements and each slab's far face, which DFT holds as they are. r²SCAN+rVV10 in our DFT code (PAW, 480 eV, dipole correction) relaxed up to 6 Å on each side of the interface, and the same atoms of each slab alone, for up to three pairs of endings. The values are those of the pair with the highest work of separation less the cost of its two cuts, which is the potential's less what the bare slabs gain in DFT. Band edges are those of the unstrained bulk crystals in HSE06, plus any spin–orbit shift from r²SCAN in VASP, lined up by the atoms' potentials in each slab's middle, and followed to the interface along any field there.", "check_against_measurements": {"summary": "The valence offsets were compared with published measurements on 103 pairs, whatever face was measured, and the conduction offsets on 40, many of them derived from measured gaps. They were 0.91 and 0.93 eV off (root mean square). Half of the valence offsets were within 0.38 eV, but 19 missed by over 1 eV, and the worst by 3.9 eV. Sorted afterwards, those with a face that is said to be made neutral by a partly filled plane, or with a warning of a field, did no better than predicting no change, and those with a gap of over 6 eV were about 1.2 eV off. The work and the dipole are unchecked. About a fifth of the library was added after this comparison: most of its magnets, ordered alloys and semimetals, every crystal of over 24 atoms, and those with Pr, Nd or a noble gas.", "properties": {"valence offset": {"bar": "missed, with a mean error in a change of 0.92 eV, against a bar of 0.35 and 1.76 for predicting no change", "least_change_taken_as_resolved": "0.95 eV"}, "conduction offset": {"bar": "missed, with a mean error in a change of 0.70 eV, against a bar of 0.35 and 1.42 for predicting no change", "least_change_taken_as_resolved": "0.95 eV"}}}, "known_limit": "Our DFT code often warns that a k-mesh, which is shifted off Γ, lacks the crystal's symmetry. For 107 bulk crystals with that warning, the HSE06 gaps were within 0.1 eV of VASP's. Its effect on the slabs is untested.", "warnings": ["Nothing tests how far the two crystals would react in time, or whether this interface could be grown. Other faces, endings or oxygen contents can give very different values."], "substrate": {"formula": "SrSe", "space_group": "Fm-3m", "lattice_lengths_A": [6.251, 6.251, 6.251], "face": "(100)", "cells_in_the_ending": 1, "outer_planes_before_relaxing": "SrSe, SrSe at 3.1 Å", "on_the_relaxed_bare_face": "each element's outermost atom lies at a depth of 0.0 Å for Se and 0.1 Å for Sr", "hse06_gap_eV": 2.94, "r2scan_rvv10_gap_without_spin_orbit_coupling_eV": 2.6, "spin_orbit_coupling_included": true, "bare_ionisation_energy_eV": 4.91, "bare_electron_affinity_eV": 1.97}, "film": {"formula": "BaAl2Te4", "space_group": "P4/nbm", "lattice_lengths_A": [8.543, 8.543, 6.718], "face": "(100)", "cells_in_the_ending": 1, "outer_planes_before_relaxing": "Te₂, BaAl₂ at 1.4 Å, Te₂ at 2.9 Å", "on_the_relaxed_bare_face": "each element's outermost atom lies at a depth of 0.0 Å for Te, 1.4 Å for Al and 1.6 Å for Ba", "note": "The lattice lengths are the unstrained crystal's, and the bare levels the strained film's.", "hse06_gap_eV": 2.01, "r2scan_rvv10_gap_without_spin_orbit_coupling_eV": 1.94, "spin_orbit_coupling_included": true, "bare_ionisation_energy_eV": 5.71, "bare_electron_affinity_eV": 3.7}, "fit": "2 cells of BaAl₂Te₄(100) on 6 of SrSe(100), with [010] along [011], in 117.2 Å² and 142 atoms; the film is strained by +3.5% and −1.3% in the plane and −0.7% along its normal", "values": {"valence_offset_eV": -0.36, "conduction_offset_eV": -1.29, "work_of_separation_J_per_m2": 0.25, "shortest_distance_across_A": 3.39, "interface_dipole_eV": 0.44, "alignment": "staggered (type II), with the lower conduction edge in BaAl₂Te₄ and the higher valence edge in SrSe"}, "standard_errors": {}, "definitions": {"valence_offset_eV": "The film's valence edge less the substrate's.", "conduction_offset_eV": "The film's conduction edge less the substrate's.", "work_of_separation_J_per_m2": "The energy to part the interface into two relaxed slabs, with the film still strained.", "shortest_distance_across_A": "The shortest distance between an atom of the substrate and one of the film.", "interface_dipole_eV": "How far joining raises the film's levels against the substrate's, from where a common vacuum level puts them."}, "search": ["the learned potential PET-MAD, with D3's dispersion, relaxed 32 placings, and has a work of separation of 0.26 J/m² for this one", "SrSe ends, before relaxing and in one cell of its face, in SrSe, SrSe at 3.1 Å", "BaAl₂Te₄ ends, before relaxing and in one cell of its face, in Te₂, BaAl₂ at 1.4 Å, Te₂ at 2.9 Å"], "other_endings": [], "bonding": "shortest distance across 3.39 Å (Te–Sr, the film's atom first); contacts within 1.17 times their covalent radii and 0.7 Å of both atoms' shortest: Te–Sr 3.4 per nm² at 3.39–3.75 Å, Ba–Se 0.9 per nm² at 3.78 Å", "structure": {"cell_A": [[8.84, 0.0, 0.0], [0.0, 13.261, 0.0], [0.0, 0.0, 51.84]], "symbols": "Sr Se Sr Se Sr Se Sr Se Sr Se Sr Se Sr Se Sr Se Sr Se Sr Se Sr Se Sr Se Sr Se Sr Se Sr Se Sr Se Sr Se Sr Se Sr Se Sr Se Sr Se Sr Se Sr Se Sr Se Sr Se Sr Se Sr Se Sr Se Sr Se Sr Se Sr Se Sr Se Sr Se Sr Se Sr Se Sr Se Te Te Ba Al Al Te Te Te Te Ba Al Al Te Te Te Te Ba Al Al Te Te Te Te Ba Al Al Te Te Te Te Ba Al Al Te Te Te Te Ba Al Al Te Te Te Te Ba Al Al Te Te Te Te Ba Al Al Te Te Te Te Ba Al Al Te Te Te Te Ba Al Al Te Te", "substrate_atoms": 72, "positions_from_the_learned_potential_A": [[2.21, 2.21, 6.65], [0.0, 0.0, 6.57], [0.0, 0.0, 9.69], [2.21, 2.21, 9.71], [2.21, 2.21, 12.82], [0.0, 0.0, 12.82], [0.0, 0.0, 15.95], [2.21, 2.21, 15.95], [2.19, 2.21, 19.06], [8.83, 13.25, 19.06], [0.03, 13.22, 22.18], [2.16, 2.22, 22.07], [2.21, 6.63, 6.65], [0.0, 4.42, 6.57], [0.0, 4.43, 9.69], [2.21, 6.63, 9.71], [2.21, 6.63, 12.82], [0.0, 4.42, 12.82], [0.0, 4.42, 15.95], [2.21, 6.63, 15.95], [2.2, 6.63, 19.06], [8.81, 4.43, 19.04], [0.01, 4.42, 22.17], [2.2, 6.62, 22.07], [2.21, 11.05, 6.65], [0.0, 8.84, 6.57], [0.0, 8.85, 9.69], [2.21, 11.05, 9.71], [2.21, 11.05, 12.82], [0.0, 8.84, 12.82], [0.0, 8.84, 15.95], [2.21, 11.05, 15.95], [2.22, 11.05, 19.06], [8.82, 8.84, 19.07], [0.03, 8.86, 22.15], [2.25, 11.04, 22.08], [6.63, 2.21, 6.65], [4.42, 0.0, 6.57], [4.43, 0.0, 9.69], [6.63, 2.21, 9.71], [6.63, 2.21, 12.82], [4.42, 0.0, 12.82], [4.42, 0.0, 15.95], [6.63, 2.21, 15.95], [6.64, 2.2, 19.12], [4.42, 0.01, 19.06], [4.38, 0.03, 22.18], [6.63, 2.19, 22.24], [6.63, 6.63, 6.65], [4.42, 4.42, 6.57], [4.43, 4.43, 9.69], [6.63, 6.63, 9.71], [6.63, 6.63, 12.82], [4.42, 4.42, 12.82], [4.42, 4.42, 15.95], [6.63, 6.63, 15.95], [6.63, 6.63, 19.14], [4.43, 4.42, 19.06], [4.37, 4.39, 22.14], [6.62, 6.63, 22.39], [6.63, 11.05, 6.65], [4.42, 8.84, 6.57], [4.43, 8.85, 9.69], [6.63, 11.05, 9.71], [6.63, 11.05, 12.82], [4.42, 8.84, 12.82], [4.42, 8.84, 15.95], [6.63, 11.05, 15.95], [6.62, 11.05, 19.12], [4.43, 8.83, 19.04], [4.39, 8.83, 22.17], [6.61, 11.06, 22.24], [3.68, 4.99, 45.27], [0.62, 1.66, 45.27], [6.57, 0.01, 43.67], [2.15, 0.01, 43.94], [2.15, 3.32, 43.91], [3.62, 1.66, 42.46], [0.69, 4.99, 42.46], [5.1, 4.97, 41.0], [8.05, 1.68, 41.0], [2.15, 0.01, 39.59], [6.57, 0.01, 39.6], [6.57, 3.33, 39.59], [5.11, 1.67, 38.16], [8.03, 4.98, 38.16], [3.61, 4.98, 36.78], [0.69, 1.67, 36.78], [6.57, 0.01, 35.35], [2.15, 0.01, 35.34], [2.15, 3.32, 35.35], [3.62, 1.68, 33.92], [0.68, 4.97, 33.92], [5.1, 4.97, 32.54], [8.04, 1.68, 32.54], [2.15, 0.01, 31.11], [6.57, 0.01, 31.11], [6.57, 3.33, 31.11], [5.09, 1.68, 29.7], [8.02, 4.98, 29.66], [3.66, 5.01, 28.17], [0.71, 1.68, 28.28], [6.58, 0.01, 27.04], [2.16, 0.01, 26.84], [2.2, 3.28, 26.83], [3.79, 1.6, 25.53], [0.63, 4.9, 25.49], [3.68, 11.62, 45.27], [0.62, 8.29, 45.27], [6.57, 6.64, 43.67], [2.15, 6.64, 43.94], [2.15, 9.95, 43.91], [3.62, 8.29, 42.46], [0.69, 11.62, 42.46], [5.1, 11.6, 41.0], [8.05, 8.31, 41.0], [2.15, 6.64, 39.59], [6.57, 6.64, 39.6], [6.57, 9.96, 39.59], [5.11, 8.3, 38.16], [8.03, 11.61, 38.16], [3.61, 11.61, 36.78], [0.69, 8.3, 36.78], [6.57, 6.64, 35.35], [2.15, 6.64, 35.34], [2.15, 9.95, 35.35], [3.62, 8.31, 33.92], [0.68, 11.6, 33.92], [5.1, 11.61, 32.54], [8.04, 8.31, 32.54], [2.15, 6.64, 31.11], [6.57, 6.64, 31.11], [6.57, 9.96, 31.11], [5.12, 8.3, 29.66], [8.05, 11.6, 29.7], [3.61, 11.6, 28.29], [0.66, 8.27, 28.17], [6.58, 6.65, 26.88], [2.16, 6.64, 26.72], [2.11, 10.01, 26.84], [3.69, 8.39, 25.49], [0.53, 11.68, 25.52]], "relaxed_positions_A": [[2.21, 2.21, 6.65], [0.0, 0.0, 6.57], [0.0, 0.0, 9.69], [2.21, 2.21, 9.71], [2.21, 2.21, 12.82], [0.0, 0.0, 12.82], [0.0, 0.0, 15.95], [2.21, 2.21, 15.95], [2.2, 2.21, 19.05], [8.83, 13.25, 19.06], [0.03, 13.23, 22.15], [2.16, 2.22, 22.08], [2.21, 6.63, 6.65], [0.0, 4.42, 6.57], [0.0, 4.43, 9.69], [2.21, 6.63, 9.71], [2.21, 6.63, 12.82], [0.0, 4.42, 12.82], [0.0, 4.42, 15.95], [2.21, 6.63, 15.95], [2.21, 6.63, 19.06], [8.8, 4.44, 19.06], [0.01, 4.41, 22.16], [2.2, 6.63, 22.08], [2.21, 11.05, 6.65], [0.0, 8.84, 6.57], [0.0, 8.85, 9.69], [2.21, 11.05, 9.71], [2.21, 11.05, 12.82], [0.0, 8.84, 12.82], [0.0, 8.84, 15.95], [2.21, 11.05, 15.95], [2.22, 11.05, 19.05], [8.81, 8.83, 19.09], [0.05, 8.87, 22.18], [2.25, 11.04, 22.08], [6.63, 2.21, 6.65], [4.42, 0.0, 6.57], [4.43, 0.0, 9.69], [6.63, 2.21, 9.71], [6.63, 2.21, 12.82], [4.42, 0.0, 12.82], [4.42, 0.0, 15.95], [6.63, 2.21, 15.95], [6.63, 2.2, 19.11], [4.42, 0.01, 19.06], [4.37, 0.03, 22.15], [6.63, 2.19, 22.29], [6.63, 6.63, 6.65], [4.42, 4.42, 6.57], [4.43, 4.43, 9.69], [6.63, 6.63, 9.71], [6.63, 6.63, 12.82], [4.42, 4.42, 12.82], [4.42, 4.42, 15.95], [6.63, 6.63, 15.95], [6.63, 6.63, 19.09], [4.44, 4.43, 19.09], [4.36, 4.39, 22.18], [6.62, 6.63, 22.73], [6.63, 11.05, 6.65], [4.42, 8.84, 6.57], [4.43, 8.85, 9.69], [6.63, 11.05, 9.71], [6.63, 11.05, 12.82], [4.42, 8.84, 12.82], [4.42, 8.84, 15.95], [6.63, 11.05, 15.95], [6.62, 11.06, 19.11], [4.45, 8.82, 19.06], [4.39, 8.84, 22.16], [6.61, 11.06, 22.29], [3.69, 4.99, 45.19], [0.64, 1.66, 45.2], [6.58, 0.01, 43.59], [2.16, 0.01, 43.86], [2.16, 3.32, 43.83], [3.63, 1.66, 42.38], [0.7, 4.99, 42.38], [5.11, 4.97, 40.93], [8.06, 1.68, 40.92], [2.16, 0.01, 39.51], [6.59, 0.01, 39.52], [6.58, 3.33, 39.51], [5.12, 1.67, 38.09], [8.05, 4.98, 38.08], [3.62, 4.98, 36.7], [0.7, 1.67, 36.7], [6.58, 0.01, 35.27], [2.16, 0.01, 35.27], [2.16, 3.32, 35.27], [3.63, 1.68, 33.84], [0.69, 4.97, 33.84], [5.12, 4.98, 32.46], [8.05, 1.68, 32.46], [2.16, 0.01, 31.03], [6.59, 0.01, 31.04], [6.58, 3.33, 31.03], [5.1, 1.67, 29.63], [8.01, 4.99, 29.57], [3.71, 5.03, 28.13], [0.71, 1.69, 28.26], [6.59, 0.01, 26.91], [2.17, 0.01, 26.85], [2.24, 3.28, 26.84], [3.77, 1.59, 25.5], [0.7, 4.87, 25.45], [3.69, 11.62, 45.19], [0.64, 8.29, 45.2], [6.58, 6.64, 43.59], [2.16, 6.64, 43.86], [2.16, 9.95, 43.83], [3.63, 8.3, 42.38], [0.7, 11.62, 42.38], [5.11, 11.6, 40.93], [8.06, 8.31, 40.92], [2.16, 6.64, 39.51], [6.59, 6.64, 39.52], [6.58, 9.96, 39.51], [5.12, 8.3, 38.09], [8.05, 11.61, 38.08], [3.62, 11.61, 36.7], [0.7, 8.3, 36.7], [6.58, 6.64, 35.27], [2.16, 6.64, 35.27], [2.16, 9.95, 35.27], [3.63, 8.31, 33.84], [0.69, 11.6, 33.84], [5.12, 11.61, 32.46], [8.05, 8.31, 32.46], [2.16, 6.64, 31.03], [6.59, 6.64, 31.04], [6.58, 9.96, 31.03], [5.16, 8.29, 29.57], [8.06, 11.61, 29.63], [3.62, 11.59, 28.26], [0.62, 8.25, 28.12], [6.59, 6.64, 26.51], [2.16, 6.64, 26.7], [2.09, 10.01, 26.83], [3.63, 8.41, 25.44], [0.56, 11.69, 25.5]], "largest_force_eV_per_A": 0.049}, "run_times": ["structure search with the learned potential PET-MAD and D3 (142 atoms): 176 s on 16 vCPUs (AMD EPYC).", "r²SCAN+rVV10 potentials and edges of a bulk crystal in our DFT code, 2 runs (2 to 14 atoms): 7 s each on 16 vCPUs (AMD EPYC, Intel Xeon).", "HSE06 band edges of a bulk crystal in our DFT code, 2 runs (2 to 14 atoms): 6 to 13 s each on 16 vCPUs (AMD EPYC, Intel Xeon).", "r²SCAN+rVV10 relaxation of a slab in our DFT code, 3 runs (70 to 142 atoms): 138 to 1,028 s each on 16 vCPUs (Intel Xeon).", "r²SCAN+rVV10 single point of a slab in our DFT code, 3 runs (70 to 142 atoms): 95 to 343 s each on 16 vCPUs (Intel Xeon)."]}